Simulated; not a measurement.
{"material": "F-43m ZnSe(110) on Pnma YScO₃(001)", "family": "junctions of semiconductors and insulators", "design": {"substrate": "YScO3", "film": "ZnSe", "fit": 1}, "method": "One abrupt interface between two stoichiometric slabs in vacuum, at 0 K, with the film strained to the substrate. Indices are on the axes of each space group's standard setting. Each crystal was relaxed beforehand in r²SCAN+rVV10 in VASP. The learned potential PET-MAD ranked its faces and endings, and with D3 chose the arrangement, and but for magnetic metals and some other magnets set the film's thinning and inner displacements and each slab's far face, which DFT holds as they are. r²SCAN+rVV10 in our DFT code (PAW, 480 eV, dipole correction) relaxed up to 6 Å on each side of the interface, and the same atoms of each slab alone, for up to three pairs of endings. The values are those of the pair with the highest work of separation less the cost of its two cuts, which is the potential's less what the bare slabs gain in DFT. Band edges are those of the unstrained bulk crystals in HSE06, plus any spin–orbit shift from r²SCAN in VASP, lined up by the atoms' potentials in each slab's middle, and followed to the interface along any field there.", "check_against_measurements": {"summary": "The valence offsets were compared with published measurements on 103 pairs, whatever face was measured, and the conduction offsets on 40, many of them derived from measured gaps. They were 0.91 and 0.93 eV off (root mean square). Half of the valence offsets were within 0.38 eV, but 19 missed by over 1 eV, and the worst by 3.9 eV. Sorted afterwards, those with a face that is said to be made neutral by a partly filled plane, or with a warning of a field, did no better than predicting no change, and those with a gap of over 6 eV were about 1.2 eV off. The work and the dipole are unchecked. About a fifth of the library was added after this comparison: most of its magnets, ordered alloys and semimetals, every crystal of over 24 atoms, and those with Pr, Nd or a noble gas.", "properties": {"valence offset": {"bar": "missed, with a mean error in a change of 0.92 eV, against a bar of 0.35 and 1.76 for predicting no change", "least_change_taken_as_resolved": "0.95 eV"}, "conduction offset": {"bar": "missed, with a mean error in a change of 0.70 eV, against a bar of 0.35 and 1.42 for predicting no change", "least_change_taken_as_resolved": "0.95 eV"}}}, "known_limit": "Our DFT code often warns that a k-mesh, which is shifted off Γ, lacks the crystal's symmetry. For 107 bulk crystals with that warning, the HSE06 gaps were within 0.1 eV of VASP's. Its effect on the slabs is untested.", "warnings": ["Nothing tests how far the two crystals would react in time, or whether this interface could be grown. Other faces, endings or oxygen contents can give very different values."], "substrate": {"formula": "YScO3", "space_group": "Pnma", "lattice_lengths_A": [5.715, 7.888, 5.417], "face": "(001)", "cells_in_the_ending": 1, "outer_planes_before_relaxing": "O₂, O at 0.3 Å, Y₂Sc₂ at 1.0 Å, O at 1.7 Å", "on_the_relaxed_bare_face": "each element's outermost atom lies at a depth of 0.0 Å for O, 0.7 Å for Y and 0.8 Å for Sc", "hse06_gap_eV": 6.3, "r2scan_rvv10_gap_without_spin_orbit_coupling_eV": 5.03, "spin_orbit_coupling_included": true, "bare_ionisation_energy_eV": 6.73, "bare_electron_affinity_eV": 0.42}, "film": {"formula": "ZnSe", "space_group": "F-43m", "lattice_lengths_A": [5.645, 5.645, 5.645], "face": "(110)", "cells_in_the_ending": 1, "outer_planes_before_relaxing": "ZnSe, ZnSe at 2.0 Å", "on_the_relaxed_bare_face": "each element's outermost atom lies at a depth of 0.0 Å for Se and 0.6 Å for Zn", "note": "The lattice lengths are the unstrained crystal's, and the bare levels the strained film's.", "hse06_gap_eV": 2.34, "r2scan_rvv10_gap_without_spin_orbit_coupling_eV": 1.87, "spin_orbit_coupling_included": true, "bare_ionisation_energy_eV": 6.16, "bare_electron_affinity_eV": 3.82}, "fit": "2 cells of ZnSe(110) on 1 of YScO₃(001), with [001] along [100], in 45.1 Å² and 110 atoms; the film is strained by +1.2% and −1.2% in the plane and −0.2% along its normal", "values": {"valence_offset_eV": 1.44, "conduction_offset_eV": -2.52, "work_of_separation_J_per_m2": 1.3, "shortest_distance_across_A": 1.95, "interface_dipole_eV": 0.88, "alignment": "straddling (type I), with the lower conduction edge in ZnSe and the higher valence edge in ZnSe"}, "standard_errors": {}, "definitions": {"valence_offset_eV": "The film's valence edge less the substrate's.", "conduction_offset_eV": "The film's conduction edge less the substrate's.", "work_of_separation_J_per_m2": "The energy to part the interface into two relaxed slabs, with the film still strained.", "shortest_distance_across_A": "The shortest distance between an atom of the substrate and one of the film.", "interface_dipole_eV": "How far joining raises the film's levels against the substrate's, from where a common vacuum level puts them."}, "search": ["the learned potential PET-MAD, with D3's dispersion, relaxed 32 placings, and has a work of separation of 1.37 J/m² for this one", "YScO₃ ends, before relaxing and in one cell of its face, in O₂, O at 0.3 Å, Y₂Sc₂ at 1.0 Å, O at 1.7 Å", "ZnSe ends, before relaxing and in one cell of its face, in ZnSe, ZnSe at 2.0 Å"], "other_endings": [], "bonding": "shortest distance across 1.95 Å (Zn–O, the film's atom first); contacts within 1.17 times their covalent radii and 0.7 Å of both atoms' shortest: Zn–O 4.4 per nm² at 1.95 Å, Se–Y 4.4 per nm² at 2.87–2.93 Å", "structure": {"cell_A": [[5.715, 0.0, 0.0], [0.0, 7.888, 0.0], [0.0, 0.0, 51.2]], "symbols": "O O O Y Sc Sc Y O O O O O O Y Sc Sc Y O O O O O O Y Sc Sc Y O O O O O O Y Sc Sc Y O O O O O O Y Sc Sc Y O O O O O O Y Sc Sc Y O O O O O O Y Sc Sc Y O O O Zn Se Zn Se Zn Se Zn Se Zn Se Zn Se Zn Se Zn Se Zn Se Zn Se Zn Se Zn Se Zn Se Zn Se Zn Se Zn Se Zn Se Zn Se Zn Se Zn Se", "substrate_atoms": 70, "positions_from_the_learned_potential_A": [[2.09, 3.76, 6.74], [2.09, 0.18, 6.74], [0.33, 5.92, 7.01], [3.08, 1.97, 7.48], [0.22, 7.85, 7.53], [0.22, 3.98, 7.52], [2.61, 5.92, 7.51], [5.35, 1.97, 7.77], [4.06, 4.49, 8.59], [4.07, 7.34, 8.6], [1.08, 4.36, 9.28], [1.09, 7.46, 9.28], [2.53, 1.97, 9.55], [5.36, 5.91, 10.06], [2.9, 7.87, 10.23], [2.9, 3.96, 10.23], [0.38, 1.97, 10.34], [3.2, 5.92, 10.93], [4.61, 3.38, 11.27], [4.61, 0.57, 11.27], [1.76, 3.41, 11.9], [1.76, 0.53, 11.9], [0.33, 5.92, 12.22], [3.22, 1.97, 12.82], [0.0, 0.0, 12.93], [0.0, 3.94, 12.93], [2.49, 5.92, 13.03], [5.39, 1.97, 13.63], [3.96, 4.48, 13.95], [3.96, 7.36, 13.95], [1.1, 4.48, 14.61], [1.1, 7.36, 14.61], [2.53, 1.97, 14.93], [5.35, 5.92, 15.53], [2.86, 0.0, 15.63], [2.86, 3.94, 15.63], [0.36, 1.97, 15.74], [3.18, 5.92, 16.34], [4.61, 3.41, 16.66], [4.61, 0.53, 16.66], [1.76, 3.41, 17.32], [1.76, 0.53, 17.32], [0.33, 5.92, 17.64], [3.22, 1.97, 18.24], [0.0, 0.0, 18.34], [0.0, 3.94, 18.34], [2.49, 5.92, 18.45], [5.39, 1.97, 19.04], [3.96, 4.48, 19.37], [3.96, 7.36, 19.37], [1.14, 4.49, 20.0], [1.14, 7.34, 20.0], [2.53, 1.97, 20.39], [5.36, 5.91, 20.96], [2.85, 0.0, 21.03], [2.85, 3.94, 21.03], [0.35, 1.97, 21.2], [3.16, 5.92, 21.69], [4.73, 3.64, 21.92], [4.73, 0.3, 21.92], [1.74, 3.45, 22.78], [1.75, 0.49, 22.78], [0.34, 5.91, 23.19], [3.04, 1.97, 23.88], [5.58, 0.02, 23.7], [5.58, 3.93, 23.7], [2.59, 5.91, 23.74], [5.24, 1.97, 23.99], [3.76, 4.22, 24.64], [3.76, 7.6, 24.64], [5.55, 1.97, 43.82], [4.4, 3.94, 44.46], [3.12, 7.89, 42.4], [1.67, 1.97, 42.3], [0.24, 1.97, 40.31], [4.51, 7.88, 40.35], [3.1, 7.88, 38.34], [1.66, 1.96, 38.34], [0.25, 1.96, 36.35], [4.52, 7.88, 36.35], [3.1, 7.88, 34.36], [1.66, 1.96, 34.36], [0.25, 1.96, 32.37], [4.52, 7.88, 32.37], [3.1, 0.01, 30.38], [1.65, 1.96, 30.36], [0.25, 1.97, 28.36], [4.53, 7.88, 28.4], [3.08, 7.77, 26.47], [1.73, 1.97, 26.4], [5.55, 5.91, 43.82], [4.4, 7.89, 44.46], [3.12, 3.94, 42.4], [1.67, 5.91, 42.3], [0.24, 5.91, 40.31], [4.51, 3.94, 40.35], [3.1, 3.93, 38.34], [1.66, 5.9, 38.34], [0.25, 5.9, 36.35], [4.52, 3.93, 36.35], [3.1, 3.93, 34.36], [1.66, 5.9, 34.36], [0.25, 5.9, 32.37], [4.52, 3.93, 32.37], [3.1, 3.92, 30.38], [1.69, 5.91, 30.4], [0.21, 5.91, 28.5], [4.53, 3.94, 28.4], [3.08, 4.06, 26.47], [1.43, 5.91, 26.41]], "relaxed_positions_A": [[2.09, 3.76, 6.74], [2.09, 0.18, 6.74], [0.33, 5.92, 7.01], [3.08, 1.97, 7.48], [0.22, 7.85, 7.53], [0.22, 3.98, 7.52], [2.61, 5.92, 7.51], [5.35, 1.97, 7.77], [4.06, 4.49, 8.59], [4.07, 7.34, 8.6], [1.08, 4.36, 9.28], [1.09, 7.46, 9.28], [2.53, 1.97, 9.55], [5.36, 5.91, 10.06], [2.9, 7.87, 10.23], [2.9, 3.96, 10.23], [0.38, 1.97, 10.34], [3.2, 5.92, 10.93], [4.61, 3.38, 11.27], [4.61, 0.57, 11.27], [1.76, 3.41, 11.9], [1.76, 0.53, 11.9], [0.33, 5.92, 12.22], [3.22, 1.97, 12.82], [0.0, 0.0, 12.93], [0.0, 3.94, 12.93], [2.49, 5.92, 13.03], [5.39, 1.97, 13.63], [3.96, 4.48, 13.95], [3.96, 7.36, 13.95], [1.1, 4.48, 14.61], [1.1, 7.36, 14.61], [2.53, 1.97, 14.93], [5.35, 5.92, 15.53], [2.86, 0.0, 15.63], [2.86, 3.94, 15.63], [0.36, 1.97, 15.74], [3.18, 5.92, 16.34], [4.61, 3.41, 16.66], [4.61, 0.53, 16.66], [1.76, 3.41, 17.32], [1.76, 0.53, 17.32], [0.33, 5.92, 17.64], [3.22, 1.97, 18.24], [0.0, 0.0, 18.34], [0.0, 3.94, 18.34], [2.49, 5.92, 18.45], [5.39, 1.97, 19.04], [3.96, 4.48, 19.37], [3.96, 7.36, 19.37], [1.13, 4.49, 20.0], [1.13, 7.34, 20.0], [2.53, 1.97, 20.39], [5.35, 5.92, 20.96], [2.85, 0.01, 21.02], [2.85, 3.94, 21.02], [0.34, 1.97, 21.21], [3.15, 5.92, 21.68], [4.72, 3.65, 21.92], [4.72, 0.3, 21.92], [1.75, 3.46, 22.79], [1.75, 0.48, 22.79], [0.34, 5.92, 23.19], [3.06, 1.97, 23.87], [5.58, 0.01, 23.71], [5.58, 3.93, 23.71], [2.59, 5.92, 23.73], [5.26, 1.97, 23.96], [3.76, 4.22, 24.65], [3.76, 7.61, 24.65], [5.55, 1.98, 43.83], [4.4, 3.95, 44.48], [3.12, 7.89, 42.42], [1.67, 1.98, 42.31], [0.23, 1.97, 40.32], [4.51, 7.89, 40.36], [3.1, 7.88, 38.36], [1.66, 1.97, 38.36], [0.25, 1.97, 36.36], [4.52, 7.88, 36.36], [3.1, 7.88, 34.37], [1.66, 1.97, 34.37], [0.25, 1.97, 32.38], [4.52, 7.88, 32.38], [3.1, 0.02, 30.39], [1.65, 1.97, 30.38], [0.26, 1.97, 28.36], [4.53, 7.89, 28.4], [3.08, 7.76, 26.47], [1.73, 1.97, 26.41], [5.55, 5.92, 43.83], [4.4, 7.89, 44.48], [3.12, 3.95, 42.42], [1.67, 5.92, 42.31], [0.23, 5.92, 40.32], [4.51, 3.94, 40.36], [3.1, 3.94, 38.36], [1.66, 5.91, 38.36], [0.25, 5.91, 36.36], [4.52, 3.94, 36.36], [3.1, 3.94, 34.37], [1.66, 5.91, 34.37], [0.25, 5.91, 32.38], [4.52, 3.94, 32.38], [3.1, 3.92, 30.39], [1.69, 5.91, 30.42], [0.21, 5.91, 28.51], [4.53, 3.94, 28.4], [3.08, 4.06, 26.47], [1.43, 5.91, 26.42]], "largest_force_eV_per_A": 0.05}, "run_times": ["structure search with the learned potential PET-MAD and D3 (110 atoms): 248 s on 16 vCPUs (Intel Xeon).", "r²SCAN+rVV10 potentials and edges of a bulk crystal in our DFT code, 2 runs (2 to 20 atoms): 5 to 13 s each on 16 vCPUs (AMD EPYC, Intel Xeon).", "HSE06 band edges of a bulk crystal in our DFT code (20 atoms): 14 s on 60 vCPUs (AMD EPYC).", "HSE06 band edges of a bulk crystal in our DFT code (2 atoms): 6 s on 16 vCPUs (AMD EPYC).", "r²SCAN+rVV10 relaxation of a slab in our DFT code, 3 runs (40 to 110 atoms): 25 to 187 s each on 16 vCPUs (AMD EPYC).", "r²SCAN+rVV10 single point of a slab in our DFT code, 3 runs (40 to 110 atoms): 33 to 128 s each on 16 vCPUs (AMD EPYC)."]}